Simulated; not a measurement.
{"subject": "Diffusion of the Si vacancy along the coincidence interface of B20 CoSi(001) with Ta-terminated WC-type TaN(0001)", "series": ["Vacancies, alone or with a guest, diffusing along the coincidence interface of B20 CoSi(001) with Ta-terminated WC-type TaN(0001), in which the moving element changes", "Diffusion of the Si vacancy along interfaces of CoSi (B20), in which the liner or cap changes"], "method": "Plane-wave PAW r²SCAN, at a cutoff of 510 eV, with no spin–orbit coupling, zero-point energy, tunnelling or entropy. The periodic cell has 307 sites and one defect, 8.8 Å from its images. Its size is fixed, as are the atoms at its second interface, 11.5 Å away through the CoSi and 11.0 Å on the other side. The perfect crystal's cell has 128 sites, and meshes that are about as dense. A learned potential proposed the defect's forms and the hops between them, some of several atoms at once, from 4.5 Å into the CoSi, where heights are negative, to 1.0 Å beyond the interface. An optimiser of ours then relaxed on r²SCAN's forces the forms that might be lowest, and the forms and saddles of the lowest routes, aiming at 0.03 eV/Å, on 3 k-points and with a Gaussian smearing of 0.25 eV. Those runs had no spin. For some lesser hop it found only a path that stays under the route's top, and no saddle. Hops in which atoms pass from site to site in a ring round the cell, or that take an antisite about half its width from the rest of the defect, were left out. Each relaxed hop was traced from end to end, in steps that move no atom by more than about 1 Å, so a short one may have no points but its ends and its top. No frequencies were calculated. Each energy is a single point on 18 k-points, with a search for lower electronic states, extrapolated from a smearing of 0.15 eV. There the program solves a few k-points and interpolates to the rest, and the search's trials take a coarser mesh. The other methods are such single points on r²SCAN's deciding structures, on 18 k-points, scaled to their own volume of CoSi: PBEsol (480 eV, lengths × 1.0007) and RPBE (480 eV, lengths × 1.0174). Lengths, charges and moments are r²SCAN's. A route is a chain of hops that carries the defect on without end, at least partly along the named direction, and its migration barrier is its highest point over that defect's lowest form. Either element could hop into the vacancy, making antisites near it (up to three in the search's starts), so the defect is any such group that lacks one Si atom, and it travels whole. Routes that need a second vacancy are left out. The clean interface has the crystal's composition, and a strongly bound defect may mean that a real one doesn't. Each migration barrier counts from the lowest state in its own cell, so where the interface binds the mover it can have a higher one than the crystal and still carry more.", "known_errors": "In random cases without a gap, a second search, twice as hard and on another potential, changed the easiest direction's value by 0.03 eV on average (2% of the mean value), and by over 0.1 eV in 4 of 32, and the other direction's by 0.02 eV on average (1% of the mean value), and by over 0.1 eV in 3 of 32. In tests, mostly of metals' grain boundaries, a new search in a cell of about twice the area changed the easiest direction's value by 0.15 eV on average (8% of the mean value), and by over 0.1 eV in 7 of 12, and the other direction's by 0.13 eV on average (6% of the mean value), and by over 0.1 eV in 3 of 11. One ordered boundary or interface at 0 K isn't a real one, which is more disordered and has many routes. ", "lab_check": "This sort missed its lab check, of activation energies along wires' interfaces. Differences between liners or caps were off by 0.39 eV, or 128% of their measured size. Real liners and caps are often amorphous, and ours are crystals.", "clean_interface": {"method": "r²SCAN", "surface_cells_of_wire_and_partner": [8, 21], "angle_between_their_shortest_lattice_vectors_deg": 0.0, "wire_strain_percent": 0, "partner_principal_strains_percent": [-0.5, -1.5], "wire_thickness_A": 11.5, "partner_thickness_A": 10.9, "wire_atoms_in_a_full_layer": 32, "wire_atoms_added_at_the_interface": 0, "wires_outer_layers": [{"atoms": 32, "spacing_from_the_partners_first_layer_A": 2.45}], "pairs_across_the_interface": {"Co-N": {"shortest_A": 3.55}, "Co-Ta": {"shortest_A": 2.39, "within_3.55_A": {"pairs_per_nm2": 27.3, "mean_A": 2.94}}, "Si-N": {"shortest_A": 3.57}, "Si-Ta": {"shortest_A": 2.43, "within_3.37_A": {"pairs_per_nm2": 27.3, "mean_A": 2.88}}}, "work_of_separation_J_m2": 4.14, "work_of_parting_one_layer_within_the_wire_J_m2": 3.03, "doubts": ["Some of these results are doubtful; see the notes after them."], "found_by": "learned potentials' searches over translations and the number of the wire's formula units, with the lowest forms relaxed in r²SCAN. The orientation and termination were chosen, and the interface was kept sharp.", "notes_on_the_results": {"doubts": ["It has an electronic state 0.25 eV a cell below the one in which it was relaxed."]}}, "doubts": ["Some of these results are doubtful; see the notes after them."], "in_the_perfect_crystal": [{"defect": "the Si vacancy", "searched": {"PET-MAD": {"starts": 277, "forms": 213, "paths": 27}, "r²SCAN": {"forms": 8, "paths": 1}}, "forms": [{"form": "A", "emptiest_Si_site_before_it_was_emptied": {"neighbours_A": {"Co": [2.29, 2.31, 2.31, 2.31, 2.4, 2.4, 2.4], "Si": [2.71, 2.71, 2.71, 2.71, 2.71, 2.71]}, "next_atom_beyond_those_A": 3.59, "Voronoi_volume_A3": 10.6}, "nearest_atom_to_that_site_now_A": 2.31, "over_the_lowest_form_eV": {"r²SCAN": 0.0}}, {"form": "B", "antisites": ["Co on Si, 2.3 Å from the empty site"], "element_of_the_empty_site": "Co", "emptiest_Co_site_before_it_was_emptied": {"neighbours_A": {"Si": [2.29, 2.31, 2.31, 2.31, 2.4, 2.4, 2.4], "Co": [2.7, 2.7, 2.7, 2.7, 2.7, 2.7]}, "next_atom_beyond_those_A": 3.59, "Voronoi_volume_A3": 10.5}, "nearest_atom_to_that_site_now_A": 2.1, "over_the_lowest_form_eV": {"r²SCAN": 0.57}}, {"form": "C", "antisites": ["Co on Si, 2.4 Å from the empty site"], "element_of_the_empty_site": "Co", "emptiest_Co_site_before_it_was_emptied": {"neighbours_A": {"Si": [2.29, 2.31, 2.31, 2.31, 2.4, 2.4, 2.4], "Co": [2.7, 2.7, 2.7, 2.7, 2.7, 2.7]}, "next_atom_beyond_those_A": 3.59, "Voronoi_volume_A3": 10.5}, "nearest_atom_to_that_site_now_A": 2.12, "over_the_lowest_form_eV": {"r²SCAN": 0.61}}, {"form": "D", "antisites": ["Co on Si, 3.6 Å from the empty site"], "element_of_the_empty_site": "Co", "emptiest_Co_site_before_it_was_emptied": {"neighbours_A": {"Si": [2.29, 2.31, 2.31, 2.31, 2.4, 2.4, 2.4], "Co": [2.7, 2.7, 2.7, 2.7, 2.7, 2.7]}, "next_atom_beyond_those_A": 3.59, "Voronoi_volume_A3": 10.5}, "nearest_atom_to_that_site_now_A": 2.19, "over_the_lowest_form_eV": {"r²SCAN": 0.73}}, {"form": "E", "antisites": ["Co on Si, 4.2 Å from the empty site"], "element_of_the_empty_site": "Co", "emptiest_Co_site_before_it_was_emptied": {"neighbours_A": {"Si": [2.29, 2.31, 2.31, 2.31, 2.4, 2.4, 2.4], "Co": [2.7, 2.7, 2.7, 2.7, 2.7, 2.7]}, "next_atom_beyond_those_A": 3.59, "Voronoi_volume_A3": 10.5}, "nearest_atom_to_that_site_now_A": 2.18, "over_the_lowest_form_eV": {"r²SCAN": 0.76}}, {"form": "F", "antisites": ["Co on Si, 4.5 Å from the empty site"], "element_of_the_empty_site": "Co", "emptiest_Co_site_before_it_was_emptied": {"neighbours_A": {"Si": [2.29, 2.31, 2.31, 2.31, 2.4, 2.4, 2.4], "Co": [2.7, 2.7, 2.7, 2.7, 2.7, 2.7]}, "next_atom_beyond_those_A": 3.59, "Voronoi_volume_A3": 10.5}, "nearest_atom_to_that_site_now_A": 2.2, "over_the_lowest_form_eV": {"r²SCAN": 0.79}}, {"form": "G", "antisites": ["Co on Si, 4.1 Å from the empty site"], "element_of_the_empty_site": "Co", "emptiest_Co_site_before_it_was_emptied": {"neighbours_A": {"Si": [2.29, 2.31, 2.31, 2.31, 2.4, 2.4, 2.4], "Co": [2.7, 2.7, 2.7, 2.7, 2.7, 2.7]}, "next_atom_beyond_those_A": 3.59, "Voronoi_volume_A3": 10.5}, "nearest_atom_to_that_site_now_A": 2.24, "over_the_lowest_form_eV": {"r²SCAN": 0.83}}], "main_hops": [{"hop": 1, "between_forms": ["A", "A"], "atoms_that_move_A": [["Si", 2.51]], "Si_at_the_top": {"neighbours_A": {"Co": [2.1, 2.17, 2.21, 2.4, 2.45], "Si": [2.28]}, "next_atom_beyond_those_A": 2.88, "Voronoi_volume_A3": 12.8, "Bader_charge_e": 0.69, "moment_muB": 0.0}, "top_over_its_two_ends_eV": {"r²SCAN": [1.07, 1.07]}, "top_over_the_lowest_form_eV": {"r²SCAN": 1.07}}], "lowest_route_in_any_direction": {"hops_in_a_repeat": 2, "repeat_A": 4.38, "highest_hop": 1, "migration_barrier_eV": {"r²SCAN": 1.07, "PBEsol": 1.03, "RPBE": 0.92}}}], "at_the_interface": [{"defect": "the Si vacancy", "searched": {"PET-MAD": {"starts": 816, "forms": 291, "paths": 1194}, "r²SCAN": {"forms": 15, "paths": 11, "further_tops_looked_at": 3}}, "forms": [{"form": "A", "atoms_between_sites": ["Co"], "element_of_the_empty_site": "Co", "emptiest_Co_site_before_it_was_emptied": {"height_A": -2.17, "neighbours_A": {"Si": [2.2, 2.2, 2.22, 2.25, 2.3, 2.39], "Co": [2.55, 2.58, 2.62, 2.62, 2.71]}, "next_atom_beyond_those_A": 3.07, "Voronoi_volume_A3": 10.4}, "nearest_atom_to_that_site_now_A": 1.55, "host_atoms_well_off_their_sites": 1, "over_the_lowest_form_eV": {"r²SCAN": 0.0}}, {"form": "B", "emptiest_Si_site_before_it_was_emptied": {"height_A": -1.29, "neighbours_A": {"Co": [2.2, 2.24, 2.26, 2.27, 2.55], "Si": [2.43, 2.53, 2.66], "Ta": [2.43]}, "next_atom_beyond_those_A": 3.23, "Voronoi_volume_A3": 11.6}, "nearest_atom_to_that_site_now_A": 1.8, "over_the_lowest_form_eV": {"r²SCAN": 0.37}}, {"form": "C", "antisites": ["Co on Si, 4.1 Å from the empty site"], "atoms_between_sites": ["Co", "Si"], "element_of_the_empty_site": "Co", "emptiest_Co_site_before_it_was_emptied": {"height_A": -2.17, "neighbours_A": {"Si": [2.2, 2.2, 2.22, 2.25, 2.3, 2.39], "Co": [2.55, 2.58, 2.62, 2.62, 2.71]}, "next_atom_beyond_those_A": 3.07, "Voronoi_volume_A3": 10.4}, "nearest_atom_to_that_site_now_A": 1.61, "host_atoms_well_off_their_sites": 2, "over_the_lowest_form_eV": {"r²SCAN": 0.37}}, {"form": "D", "antisites": ["Co on Si, 2.2 Å from the empty site"], "element_of_the_empty_site": "Co", "emptiest_Co_site_before_it_was_emptied": {"height_A": -1.16, "neighbours_A": {"Si": [2.24, 2.27, 2.27, 2.31, 2.34], "Ta": [2.44], "Co": [2.58, 2.64, 2.75]}, "next_atom_beyond_those_A": 2.87, "Voronoi_volume_A3": 11.5}, "nearest_atom_to_that_site_now_A": 1.57, "over_the_lowest_form_eV": {"r²SCAN": 0.45}}, {"form": "E", "emptiest_Si_site_before_it_was_emptied": {"height_A": -1.29, "neighbours_A": {"Co": [2.2, 2.24, 2.26, 2.27, 2.55], "Si": [2.43, 2.53, 2.66], "Ta": [2.43]}, "next_atom_beyond_those_A": 3.23, "Voronoi_volume_A3": 11.6}, "nearest_atom_to_that_site_now_A": 1.56, "host_atoms_well_off_their_sites": 1, "over_the_lowest_form_eV": {"r²SCAN": 0.67}}, {"form": "F", "emptiest_Si_site_before_it_was_emptied": {"height_A": -1.05, "neighbours_A": {"Co": [2.31, 2.32, 2.34, 2.35, 2.48], "Ta": [2.5, 2.76], "Si": [2.51, 2.6, 2.77]}, "next_atom_beyond_those_A": 3.1, "Voronoi_volume_A3": 12.0}, "nearest_atom_to_that_site_now_A": 2.21, "over_the_lowest_form_eV": {"r²SCAN": 0.75}}, {"form": "G", "emptiest_Si_site_before_it_was_emptied": {"height_A": -1.15, "neighbours_A": {"Co": [2.27, 2.27, 2.29, 2.38, 2.39], "Ta": [2.5, 2.89], "Si": [2.53, 2.62, 2.71]}, "next_atom_beyond_those_A": 3.31, "Voronoi_volume_A3": 12.0}, "nearest_atom_to_that_site_now_A": 2.1, "over_the_lowest_form_eV": {"r²SCAN": 0.77}}, {"form": "H", "emptiest_Si_site_before_it_was_emptied": {"height_A": -3.07, "neighbours_A": {"Co": [2.3, 2.31, 2.31, 2.36, 2.39, 2.4, 2.47], "Si": [2.6, 2.69, 2.74, 2.75, 2.8, 2.89]}, "next_atom_beyond_those_A": 3.6, "Voronoi_volume_A3": 10.8}, "nearest_atom_to_that_site_now_A": 2.32, "over_the_lowest_form_eV": {"r²SCAN": 1.01}}, {"form": "I", "emptiest_Si_site_before_it_was_emptied": {"height_A": -3.2, "neighbours_A": {"Co": [2.31, 2.35, 2.35, 2.36, 2.36, 2.39, 2.42], "Si": [2.6, 2.65, 2.68, 2.7, 2.72, 3.03]}, "next_atom_beyond_those_A": 3.53, "Voronoi_volume_A3": 10.7}, "nearest_atom_to_that_site_now_A": 2.38, "over_the_lowest_form_eV": {"r²SCAN": 1.04}}, {"form": "J", "emptiest_Si_site_before_it_was_emptied": {"height_A": -3.86, "neighbours_A": {"Co": [2.26, 2.31, 2.31, 2.37, 2.4, 2.44, 2.48], "Si": [2.68, 2.69, 2.74, 2.74, 2.76, 2.94]}, "next_atom_beyond_those_A": 3.48, "Voronoi_volume_A3": 10.9}, "nearest_atom_to_that_site_now_A": 2.29, "over_the_lowest_form_eV": {"r²SCAN": 1.16}}, {"form": "K", "emptiest_Si_site_before_it_was_emptied": {"height_A": -3.89, "neighbours_A": {"Co": [2.3, 2.33, 2.33, 2.36, 2.42, 2.42, 2.42], "Si": [2.68, 2.73, 2.73, 2.74, 2.79, 2.82]}, "next_atom_beyond_those_A": 3.52, "Voronoi_volume_A3": 10.9}, "nearest_atom_to_that_site_now_A": 2.34, "over_the_lowest_form_eV": {"r²SCAN": 1.17}}, {"form": "L", "emptiest_Si_site_before_it_was_emptied": {"height_A": -1.6, "neighbours_A": {"Co": [2.27, 2.28, 2.3, 2.39, 2.49, 2.62], "Si": [2.62, 2.67, 2.82, 2.85, 2.85], "Ta": [2.82]}, "next_atom_beyond_those_A": 3.26, "Voronoi_volume_A3": 12.0}, "nearest_atom_to_that_site_now_A": 2.21, "over_the_lowest_form_eV": {"r²SCAN": 1.29}}], "main_hops": [{"hop": 1, "between_forms": ["I", "F"], "atoms_that_move_A": [["Si", 2.25]], "Si_at_the_top": {"height_A": -2.08, "neighbours_A": {"Co": [2.13, 2.19, 2.23, 2.44, 2.45], "Si": [2.29]}, "next_atom_beyond_those_A": 2.98, "Voronoi_volume_A3": 13.2, "Bader_charge_e": 0.61, "moment_muB": -0.03}, "top_over_its_two_ends_eV": {"r²SCAN": [0.76, 1.04]}, "top_over_the_lowest_form_eV": {"r²SCAN": 1.79}}, {"hop": 2, "between_forms": ["L", "K"], "atoms_that_move_A": [["Si", 2.57]], "Si_at_the_top": {"height_A": -2.83, "neighbours_A": {"Co": [2.18, 2.23, 2.24, 2.38, 2.44], "Si": [2.33]}, "next_atom_beyond_those_A": 2.92, "Voronoi_volume_A3": 13.3, "Bader_charge_e": 0.48, "moment_muB": -0.01}, "top_over_its_two_ends_eV": {"r²SCAN": [0.65, 0.76]}, "top_over_the_lowest_form_eV": {"r²SCAN": 1.93}}, {"hop": 3, "between_forms": ["K", "H"], "atoms_that_move_A": [["Si", 2.54]], "Si_at_the_top": {"height_A": -3.69, "neighbours_A": {"Co": [2.11, 2.19, 2.27, 2.49, 2.5], "Si": [2.33]}, "next_atom_beyond_those_A": 2.93, "Voronoi_volume_A3": 13.2, "Bader_charge_e": 0.64, "moment_muB": -0.02}, "top_over_its_two_ends_eV": {"r²SCAN": [0.78, 0.94]}, "top_over_the_lowest_form_eV": {"r²SCAN": 1.95}}, {"hop": 4, "between_forms": ["I", "J"], "atoms_that_move_A": [["Si", 2.47]], "Si_at_the_top": {"height_A": -3.6, "neighbours_A": {"Co": [2.09, 2.17, 2.35, 2.6, 2.64], "Si": [2.38]}, "next_atom_beyond_those_A": 2.87, "Voronoi_volume_A3": 13.8, "Bader_charge_e": 0.72, "moment_muB": -0.03}, "top_over_its_two_ends_eV": {"r²SCAN": [0.99, 0.86]}, "top_over_the_lowest_form_eV": {"r²SCAN": 2.02}}], "lowest_route_along_[100]": {"hops_in_a_repeat": 9, "repeat_A": {"[100]": 4.38, "[010]": 17.53}, "highest_hop": 4, "migration_barrier_eV": {"r²SCAN": 2.02, "PBEsol": 2.21, "RPBE": 1.92}}, "lowest_route_along_[010]": {"hops_in_a_repeat": 9, "repeat_A": {"[100]": 4.38, "[010]": 17.53}, "highest_hop": 4, "migration_barrier_eV": {"r²SCAN": 2.02, "PBEsol": 2.21, "RPBE": 1.92}}}], "result": {"in the perfect crystal": {"migration_barrier_eV": {"r²SCAN": 1.07, "PBEsol": 1.03, "RPBE": 0.92}}, "along [100]": {"migration_barrier_eV": {"r²SCAN": 2.02, "PBEsol": 2.21, "RPBE": 1.92}}, "along [010]": {"migration_barrier_eV": {"r²SCAN": 2.02, "PBEsol": 2.21, "RPBE": 1.92}}, "segregation_energy_eV_negative_if_bound": {"r²SCAN": -1.53, "PBEsol": -1.69, "RPBE": -1.42}, "easiest_top_over_the_lowest_state_in_the_perfect_crystal_eV": {"r²SCAN": 0.49, "PBEsol": 0.53, "RPBE": 0.5}, "easiest_direction_less_the_perfect_crystal_eV": {"r²SCAN": 0.95, "PBEsol": 1.18, "RPBE": 1.0}, "agreement": "The methods agree on the sign. In r²SCAN, PBEsol and RPBE the migration barrier is higher along the interface. They span 0.23 eV, or 19% of the largest.", "with_the_segregation_energy_counted": {"about": "That difference plus the segregation energy is the change in the activation energy of the flux that this defect carries, while it's dilute and in equilibrium with the perfect crystal. A strongly bound one soon fills its sites, and then gains less. Another defect may carry more.", "easiest_direction_less_the_perfect_crystal_eV": {"r²SCAN": -0.58, "PBEsol": -0.51, "RPBE": -0.42}, "agreement": "The methods agree on the sign. In r²SCAN, PBEsol and RPBE that flux has a lower activation energy along the interface. They span 0.16 eV, or 28% of the largest."}, "log10_rates": {"about": "The common logarithm of (kT/h) exp(−E/kT), per second, with that migration barrier as E. The prefactor is assumed, and entropies and correlation are left out, so it may be off by a few powers of ten. It's for a defect that is already there.", "at_100_C": {"easiest direction": {"r²SCAN": -14.4, "PBEsol": -17.0, "RPBE": -13.0, "spread": 4.0}, "perfect crystal": {"r²SCAN": -1.6, "PBEsol": -1.0, "RPBE": 0.5, "spread": 2.1}}, "at_400_C": {"easiest direction": {"r²SCAN": -2.0, "PBEsol": -3.4, "RPBE": -1.2, "spread": 2.2}, "perfect crystal": {"r²SCAN": 5.1, "PBEsol": 5.4, "RPBE": 6.3, "spread": 1.2}}}}, "structures": {"of": "the Si vacancy, at the interface, relaxed in r²SCAN", "cell_A": [[8.7644, 0.0, 0.0], [-4.3822, 17.5288, 0.0], [-0.3116, -1.0505, 22.454]], "interface_at_z_A": 11.23, "symbols": "Co Co Co Co Co Co Co Co Co Co Co Co Co Co Co Co N N N N N N N N N N N N N N N N N N N N N Ta Ta Ta Ta Ta Ta Ta Ta Ta Ta Ta Ta Ta Ta Ta Ta Ta Ta Ta Ta Ta Si Si Si Si Si Si Si Si Si Si Si Si Si Si Si Si Co Co Co Co Co Co Co Co Co Co Co Co Co Co Co Co Co Co Co Co Co Co Co Co Co Co Co Co Co Co Co Co Co Co Co Co Co Co Co Co Co Co Co Co Co Co Co Co Co Co Co Co Co Co Co Co Co Co Co Co Co Co Co Co Ta Ta Ta Ta Ta Ta Ta Ta Ta Ta Ta Ta Ta Ta Ta Ta Ta Ta Ta Ta Ta N N N N N N N N N N N N N N N N N N N N N Ta Ta Ta Ta Ta Ta Ta Ta Ta Ta Ta Ta Ta Ta Ta Ta Ta Ta Ta Ta Ta N N N N N N N N N N N N N N N N N N N N N Ta Ta Ta Ta Ta Ta Ta Ta Ta Ta Ta Ta Ta Ta Ta Ta Ta Ta Ta Ta Ta Si Si Si Si Si Si Si Si Si Si Si Si Si Si Si Si Si Si Si Si Si Si Si Si Si Si Si Si Si Si Si Si Si Si Si Si Si Si Si Si Si Si Si Si Si Si Si Si Si Si Si Si Si Si Si Si Si Si Si Si Si Si Si", "lowest_form_A": [[4.02, 17.26, 0.72], [-0.5, 4.12, 0.51], [-0.56, 8.76, 0.53], [-0.61, 13.18, 0.73], [-0.59, 17.11, 0.74], [3.88, 3.99, 0.5], [3.95, 8.68, 0.55], [4.06, 13.08, 0.76], [-3.66, 15.15, 1.78], [0.8, 1.95, 1.49], [0.83, 6.43, 1.31], [0.82, 10.89, 1.32], [0.85, 15.15, 1.52], [5.2, 1.92, 1.37], [5.19, 6.44, 1.35], [5.17, 10.84, 1.58], [5.82, 4.98, 19.46], [4.38, 2.5, 19.49], [4.38, 7.47, 19.52], [2.91, 4.95, 19.46], [1.43, 2.47, 19.47], [4.38, 12.47, 19.63], [2.92, 9.93, 19.54], [1.44, 7.44, 19.46], [-0.02, 4.94, 19.44], [7.29, 2.45, 19.5], [2.91, 14.97, 19.62], [1.44, 12.47, 19.55], [0.0, 9.93, 19.48], [-1.47, 7.42, 19.49], [5.83, 0.01, 19.53], [0.01, 15.02, 19.56], [-1.46, 12.44, 19.6], [-2.92, 9.96, 19.54], [2.91, -0.03, 19.53], [-2.93, 14.99, 19.62], [-0.02, -0.04, 19.54], [-1.47, 4.14, 20.83], [5.8, 1.73, 21.04], [5.82, 6.64, 21.05], [4.36, 4.23, 20.96], [2.89, 1.72, 20.86], [-2.91, 11.59, 21.15], [4.38, 9.16, 21.03], [2.89, 6.65, 20.88], [1.44, 4.12, 21.02], [0.02, 1.63, 21.0], [4.41, 14.14, 21.18], [2.89, 11.61, 20.99], [1.44, 9.05, 21.02], [0.01, 6.55, 20.97], [7.26, -0.85, 20.96], [1.41, 14.1, 21.06], [0.01, 11.54, 21.02], [-1.42, 9.07, 20.87], [4.37, -0.81, 21.0], [-1.44, 14.16, 20.99], [1.46, -0.86, 21.13], [3.08, 15.16, 0.82], [7.47, 1.86, 0.63], [-1.34, 6.48, 0.58], [-1.47, 11.01, 0.71], [-1.64, 15.14, 0.92], [2.98, 1.72, 0.66], [3.07, 6.29, 0.58], [3.09, 10.93, 0.67], [-2.71, 17.23, 1.52], [1.69, 4.04, 1.13], [1.69, 8.6, 1.0], [1.69, 13.06, 0.91], [1.68, 17.25, 0.91], [6.05, 4.16, 1.08], [6.05, 8.64, 1.27], [-2.7, 12.96, 1.59], [2.92, 14.16, 2.89], [7.31, 0.99, 2.74], [-1.43, 5.44, 2.62], [-1.41, 9.89, 2.76], [-1.41, 14.21, 2.99], [2.99, 1.01, 2.83], [2.96, 5.4, 2.65], [2.92, 9.84, 2.71], [-2.69, 16.37, 3.84], [1.7, 3.22, 3.6], [1.69, 7.65, 3.58], [1.68, 12.0, 3.8], [1.68, 16.36, 3.82], [6.08, 3.21, 3.58], [6.09, 7.65, 3.58], [-2.68, 12.01, 3.8], [8.24, -0.21, 5.05], [-0.53, 4.17, 4.84], [-0.52, 8.56, 4.89], [-0.51, 12.92, 5.1], [3.87, -0.21, 5.06], [3.88, 4.17, 4.83], [3.86, 8.55, 4.9], [3.85, 12.91, 5.1], [-3.66, 15.13, 6.04], [0.73, 1.99, 5.85], [0.73, 6.36, 5.75], [0.74, 10.71, 5.94], [0.74, 15.11, 6.02], [5.13, 1.98, 5.84], [5.13, 6.37, 5.76], [5.12, 10.72, 5.95], [2.91, 14.18, 7.31], [7.28, 1.08, 7.16], [-1.5, 5.42, 7.01], [-1.47, 9.76, 7.19], [-1.48, 14.2, 7.31], [2.9, 1.1, 7.16], [2.94, 5.44, 6.97], [2.9, 9.77, 7.18], [-2.75, 16.49, 8.18], [1.66, 3.33, 7.91], [1.6, 7.55, 7.95], [1.65, 11.91, 8.18], [1.66, 16.42, 8.19], [6.02, 3.26, 7.97], [6.05, 7.54, 8.05], [-2.72, 11.96, 8.21], [8.16, -0.02, 9.52], [-0.7, 4.19, 9.27], [-0.59, 8.45, 9.43], [-0.56, 12.96, 9.49], [3.8, -0.06, 9.4], [2.9, 4.18, 10.18], [3.8, 8.47, 9.3], [3.8, 12.94, 9.52], [-3.59, 15.31, 10.33], [0.87, 2.46, 10.18], [0.92, 5.82, 10.14], [0.75, 10.47, 10.31], [0.68, 15.2, 10.32], [4.92, 2.24, 10.15], [4.94, 6.29, 10.04], [5.14, 10.63, 10.3], [7.4, 4.07, 12.15], [5.9, 1.59, 12.33], [5.91, 6.63, 12.3], [4.46, 4.12, 12.22], [2.95, 1.59, 12.13], [-2.92, 11.66, 12.44], [4.36, 9.14, 12.25], [2.96, 6.62, 12.1], [1.5, 4.12, 12.19], [0.01, 1.52, 12.25], [4.36, 14.08, 12.34], [2.94, 11.64, 12.25], [1.5, 9.23, 12.37], [0.04, 6.73, 12.22], [2.94, 16.57, 12.26], [1.49, 14.17, 12.41], [0.01, 11.75, 12.32], [-1.42, 9.25, 12.2], [0.01, 16.68, 12.3], [-1.45, 14.17, 12.24], [-2.93, 16.59, 12.44], [5.89, 4.96, 13.7], [4.4, 2.44, 13.69], [4.41, 7.46, 13.7], [2.94, 4.96, 13.65], [1.48, 2.43, 13.67], [4.4, 12.46, 13.84], [2.96, 9.99, 13.78], [1.48, 7.48, 13.71], [0.03, 4.99, 13.66], [7.35, 2.45, 13.72], [2.94, 14.96, 13.83], [1.46, 12.47, 13.81], [0.0, 10.02, 13.76], [-1.43, 7.52, 13.71], [5.85, -0.08, 13.77], [-0.0, 14.99, 13.78], [-1.45, 12.5, 13.82], [5.85, 9.96, 13.76], [2.93, -0.05, 13.77], [-2.92, 14.93, 13.81], [0.01, -0.09, 13.81], [7.33, 4.13, 15.12], [5.86, 1.62, 15.18], [5.86, 6.64, 15.15], [4.4, 4.13, 15.12], [2.93, 1.62, 15.14], [-2.91, 11.64, 15.26], [4.39, 9.13, 15.18], [2.94, 6.63, 15.11], [1.47, 4.13, 15.11], [0.01, 1.62, 15.17], [4.39, 14.13, 15.26], [2.93, 11.64, 15.23], [1.47, 9.14, 15.2], [0.02, 6.64, 15.13], [2.93, 16.64, 15.22], [1.47, 14.14, 15.26], [0.01, 11.65, 15.23], [-1.45, 9.14, 15.17], [0.0, 16.65, 15.21], [-1.45, 14.14, 15.23], [-2.91, 16.64, 15.25], [5.85, 4.96, 16.58], [4.39, 2.46, 16.6], [4.39, 7.46, 16.6], [2.93, 4.96, 16.57], [1.46, 2.46, 16.59], [4.38, 12.47, 16.71], [2.93, 9.97, 16.65], [1.47, 7.46, 16.6], [0.01, 4.96, 16.57], [7.31, 2.46, 16.6], [2.93, 14.97, 16.7], [1.46, 12.47, 16.68], [0.0, 9.97, 16.64], [-1.46, 7.46, 16.6], [5.84, -0.04, 16.65], [-0.0, 14.98, 16.68], [-1.46, 12.48, 16.7], [5.84, 9.97, 16.66], [2.92, -0.04, 16.65], [-2.92, 14.97, 16.71], [0.0, -0.05, 16.66], [-1.47, 4.13, 18.01], [5.84, 1.63, 18.08], [5.84, 6.63, 18.06], [4.38, 4.14, 18.03], [2.92, 1.63, 18.04], [-2.92, 11.64, 18.16], [4.38, 9.13, 18.1], [2.92, 6.63, 18.03], [1.46, 4.13, 18.03], [-0.01, 1.62, 18.07], [4.38, 14.14, 18.19], [2.92, 11.63, 18.13], [1.46, 9.13, 18.08], [-0.0, 6.62, 18.04], [2.92, 16.65, 18.12], [1.46, 14.15, 18.14], [-0.0, 11.63, 18.12], [-1.46, 9.12, 18.06], [-0.0, 16.66, 18.11], [-1.46, 14.14, 18.15], [-2.93, 16.65, 18.14], [3.77, 16.43, 2.97], [-0.56, 3.27, 2.73], [-0.52, 7.73, 2.72], [-0.49, 12.1, 2.88], [-0.51, 16.39, 2.95], [3.86, 3.24, 2.73], [3.83, 7.71, 2.72], [3.8, 12.08, 2.92], [-3.59, 14.23, 3.83], [0.8, 1.08, 3.64], [0.82, 5.48, 3.47], [0.81, 9.9, 3.54], [0.82, 14.22, 3.72], [5.21, 1.06, 3.59], [5.21, 5.48, 3.48], [5.2, 9.88, 3.64], [2.98, 15.06, 5.16], [7.36, 1.92, 4.98], [-1.39, 6.32, 4.89], [-1.38, 10.68, 5.07], [-1.39, 15.07, 5.18], [2.99, 1.94, 5.0], [2.99, 6.31, 4.86], [2.99, 10.67, 5.06], [1.59, -0.25, 5.92], [1.6, 4.13, 5.7], [1.61, 8.49, 5.76], [1.62, 12.85, 5.96], [1.61, 17.25, 5.91], [6.0, 4.12, 5.69], [6.01, 8.48, 5.79], [-2.76, 12.86, 5.97], [3.78, 16.47, 7.37], [-0.62, 3.3, 7.14], [-0.61, 7.62, 7.19], [-0.58, 12.01, 7.34], [-0.59, 16.46, 7.32], [3.82, 3.36, 7.13], [3.81, 7.66, 7.14], [3.79, 12.01, 7.36], [-3.63, 14.28, 8.17], [0.71, 1.23, 8.04], [0.72, 5.41, 7.88], [0.76, 9.76, 8.05], [0.78, 14.24, 8.15], [5.15, 1.17, 8.02], [5.1, 5.42, 7.9], [5.17, 9.8, 8.06], [2.94, 15.11, 9.85], [7.3, 2.13, 9.93], [-1.42, 6.26, 9.93], [-1.42, 10.68, 9.74], [-1.43, 15.21, 9.63], [2.9, 2.06, 9.33], [2.94, 6.19, 9.18], [2.94, 10.54, 9.7], [1.59, 0.15, 10.19], [1.6, 8.1, 10.14], [1.57, 12.78, 10.25], [5.92, -0.04, 10.21], [5.83, 4.27, 9.97], [5.92, 8.37, 10.16], [-2.8, 13.0, 10.25]], "top_of_the_easiest_route_A": [[4.02, 17.26, 0.72], [-0.5, 4.12, 0.51], [-0.56, 8.76, 0.53], [-0.61, 13.18, 0.73], [-0.59, 17.11, 0.74], [3.88, 3.99, 0.5], [3.95, 8.68, 0.55], [4.06, 13.08, 0.76], [-3.66, 15.15, 1.78], [0.8, 1.95, 1.49], [0.83, 6.43, 1.31], [0.82, 10.89, 1.32], [0.85, 15.15, 1.52], [5.2, 1.92, 1.37], [5.19, 6.44, 1.35], [5.17, 10.84, 1.58], [5.82, 4.98, 19.46], [4.38, 2.5, 19.49], [4.38, 7.47, 19.52], [2.91, 4.95, 19.46], [1.43, 2.47, 19.47], [4.38, 12.47, 19.63], [2.92, 9.93, 19.54], [1.44, 7.44, 19.46], [-0.02, 4.94, 19.44], [7.29, 2.45, 19.5], [2.91, 14.97, 19.62], [1.44, 12.47, 19.55], [0.0, 9.93, 19.48], [-1.47, 7.42, 19.49], [5.83, 0.01, 19.53], [0.01, 15.02, 19.56], [-1.46, 12.44, 19.6], [-2.92, 9.96, 19.54], [2.91, -0.03, 19.53], [-2.93, 14.99, 19.62], [-0.02, -0.04, 19.54], [-1.47, 4.14, 20.83], [5.8, 1.73, 21.04], [5.82, 6.64, 21.05], [4.36, 4.23, 20.96], [2.89, 1.72, 20.86], [-2.91, 11.59, 21.15], [4.38, 9.16, 21.03], [2.89, 6.65, 20.88], [1.44, 4.12, 21.02], [0.02, 1.63, 21.0], [4.41, 14.14, 21.18], [2.89, 11.61, 20.99], [1.44, 9.05, 21.02], [0.01, 6.55, 20.97], [7.26, -0.85, 20.96], [1.41, 14.1, 21.06], [0.01, 11.54, 21.02], [-1.42, 9.07, 20.87], [4.37, -0.81, 21.0], [-1.44, 14.16, 20.99], [1.46, -0.86, 21.13], [3.08, 15.16, 0.82], [7.47, 1.86, 0.63], [-1.34, 6.48, 0.58], [-1.47, 11.01, 0.71], [-1.64, 15.14, 0.92], [2.98, 1.72, 0.66], [3.07, 6.29, 0.58], [3.09, 10.93, 0.67], [-2.71, 17.23, 1.52], [1.69, 4.04, 1.13], [1.69, 8.6, 1.0], [1.69, 13.06, 0.91], [1.68, 17.25, 0.91], [6.05, 4.16, 1.08], [6.05, 8.64, 1.27], [-2.7, 12.96, 1.59], [2.94, 14.17, 2.89], [7.34, 1.0, 2.74], [-1.4, 5.44, 2.61], [-1.38, 9.89, 2.74], [-1.38, 14.21, 2.98], [3.02, 1.01, 2.82], [2.99, 5.4, 2.64], [2.95, 9.84, 2.7], [-2.65, 16.37, 3.83], [1.73, 3.21, 3.61], [1.72, 7.65, 3.58], [1.71, 12.0, 3.78], [1.73, 16.35, 3.82], [6.11, 3.23, 3.56], [6.12, 7.65, 3.57], [-2.65, 12.01, 3.79], [8.32, -0.19, 5.08], [-0.47, 4.17, 4.83], [-0.48, 8.56, 4.88], [-0.46, 12.91, 5.08], [3.96, -0.22, 5.04], [3.93, 4.17, 4.83], [3.91, 8.55, 4.88], [3.91, 12.91, 5.08], [-3.57, 15.12, 6.03], [0.76, 1.93, 5.9], [0.78, 6.37, 5.74], [0.79, 10.72, 5.91], [0.82, 15.1, 6.01], [5.16, 2.01, 5.8], [5.19, 6.37, 5.73], [5.18, 10.73, 5.91], [2.96, 14.11, 7.28], [7.23, 1.17, 7.05], [-1.38, 5.41, 7.01], [-1.39, 9.78, 7.16], [-1.4, 14.16, 7.29], [3.0, 1.05, 7.16], [2.98, 5.46, 6.96], [2.97, 9.78, 7.13], [-2.55, 16.35, 8.14], [1.73, 3.36, 7.9], [1.68, 7.61, 7.93], [1.71, 11.93, 8.17], [1.75, 16.45, 8.2], [6.13, 3.24, 8.0], [6.14, 7.58, 8.03], [-2.64, 11.97, 8.2], [8.23, -0.07, 9.86], [-0.52, 4.24, 9.38], [-0.49, 8.5, 9.41], [-0.48, 12.96, 9.49], [3.86, -0.09, 9.37], [3.97, 4.24, 9.06], [3.93, 8.54, 9.23], [3.87, 12.93, 9.51], [-3.53, 15.24, 10.33], [0.9, 2.34, 10.21], [0.93, 6.28, 10.08], [0.85, 10.52, 10.29], [0.76, 15.19, 10.31], [5.0, 2.18, 10.12], [5.01, 6.36, 10.08], [5.21, 10.65, 10.29], [7.32, 4.05, 12.23], [5.84, 1.6, 12.33], [5.87, 6.65, 12.29], [4.34, 4.15, 12.11], [2.9, 1.59, 12.15], [-2.94, 11.66, 12.44], [4.33, 9.13, 12.23], [2.89, 6.62, 12.13], [1.39, 4.14, 12.3], [-0.03, 1.54, 12.28], [4.35, 14.07, 12.32], [2.92, 11.63, 12.26], [1.46, 9.22, 12.39], [-0.05, 6.66, 12.28], [2.89, 16.57, 12.29], [1.47, 14.17, 12.42], [0.0, 11.75, 12.31], [-1.45, 9.24, 12.23], [-0.02, 16.67, 12.28], [-1.46, 14.17, 12.25], [-2.97, 16.6, 12.37], [5.82, 4.95, 13.67], [4.36, 2.45, 13.67], [4.37, 7.47, 13.7], [2.9, 4.97, 13.66], [1.44, 2.42, 13.7], [4.38, 12.46, 13.85], [2.92, 9.98, 13.78], [1.44, 7.47, 13.72], [-0.04, 4.99, 13.73], [7.3, 2.44, 13.76], [2.93, 14.95, 13.84], [1.45, 12.47, 13.81], [-0.02, 10.02, 13.77], [-1.48, 7.51, 13.74], [5.82, -0.08, 13.77], [-0.02, 14.99, 13.78], [-1.47, 12.5, 13.82], [5.83, 9.96, 13.76], [2.9, -0.05, 13.75], [-2.94, 14.94, 13.79], [-0.02, -0.1, 13.8], [7.28, 4.12, 15.14], [5.82, 1.62, 15.18], [5.83, 6.63, 15.15], [4.36, 4.12, 15.11], [2.9, 1.62, 15.14], [-2.93, 11.64, 15.26], [4.37, 9.13, 15.18], [2.91, 6.63, 15.12], [1.44, 4.12, 15.14], [-0.02, 1.61, 15.18], [4.37, 14.14, 15.26], [2.91, 11.64, 15.23], [1.45, 9.14, 15.2], [-0.02, 6.64, 15.16], [2.91, 16.64, 15.22], [1.45, 14.14, 15.26], [-0.01, 11.65, 15.23], [-1.47, 9.14, 15.18], [-0.02, 16.65, 15.2], [-1.47, 14.15, 15.23], [-2.93, 16.64, 15.23], [5.82, 4.96, 16.58], [4.36, 2.46, 16.59], [4.37, 7.46, 16.6], [2.91, 4.96, 16.57], [1.44, 2.46, 16.6], [4.37, 12.47, 16.71], [2.92, 9.97, 16.65], [1.45, 7.46, 16.6], [-0.01, 4.96, 16.59], [7.29, 2.45, 16.61], [2.92, 14.97, 16.7], [1.45, 12.47, 16.69], [-0.01, 9.97, 16.64], [-1.48, 7.46, 16.61], [5.83, -0.05, 16.65], [-0.02, 14.98, 16.68], [-1.47, 12.48, 16.69], [5.83, 9.97, 16.66], [2.9, -0.05, 16.64], [-2.93, 14.97, 16.7], [-0.01, -0.06, 16.66], [-1.48, 4.13, 18.02], [5.83, 1.63, 18.08], [5.83, 6.63, 18.06], [4.37, 4.14, 18.03], [2.91, 1.63, 18.04], [-2.93, 11.64, 18.16], [4.38, 9.13, 18.1], [2.91, 6.63, 18.03], [1.45, 4.13, 18.04], [-0.02, 1.62, 18.07], [4.38, 14.14, 18.18], [2.92, 11.64, 18.13], [1.46, 9.13, 18.08], [-0.01, 6.62, 18.04], [2.91, 16.65, 18.11], [1.45, 14.15, 18.14], [-0.01, 11.64, 18.12], [-1.47, 9.12, 18.06], [-0.01, 16.66, 18.11], [-1.47, 14.14, 18.14], [-2.94, 16.65, 18.14], [3.81, 16.44, 2.99], [-0.53, 3.28, 2.73], [-0.49, 7.73, 2.71], [-0.46, 12.11, 2.87], [-0.47, 16.39, 2.95], [3.88, 3.24, 2.73], [3.86, 7.71, 2.72], [3.83, 12.09, 2.92], [-3.55, 14.24, 3.83], [0.83, 1.08, 3.65], [0.85, 5.48, 3.46], [0.84, 9.9, 3.53], [0.86, 14.23, 3.72], [5.24, 1.06, 3.58], [5.24, 5.48, 3.47], [5.23, 9.88, 3.62], [3.06, 15.11, 5.24], [7.41, 1.95, 4.95], [-1.34, 6.31, 4.88], [-1.32, 10.69, 5.04], [-1.33, 15.06, 5.17], [3.01, 1.9, 5.0], [3.04, 6.31, 4.86], [3.04, 10.68, 5.03], [1.74, -0.3, 5.89], [1.64, 4.11, 5.7], [1.66, 8.5, 5.73], [1.67, 12.85, 5.94], [1.69, 17.23, 5.93], [6.07, 4.11, 5.7], [6.07, 8.5, 5.76], [-2.71, 12.87, 5.96], [4.54, 17.62, 7.63], [-0.49, 3.25, 7.26], [-0.53, 7.64, 7.17], [-0.51, 12.02, 7.34], [-0.46, 16.45, 7.31], [3.84, 3.3, 7.04], [3.88, 7.68, 7.09], [3.86, 12.01, 7.34], [-3.6, 14.3, 8.13], [0.8, 5.47, 7.88], [0.81, 9.81, 8.02], [0.87, 14.26, 8.15], [5.2, 1.15, 7.99], [5.28, 5.5, 7.83], [5.26, 9.84, 8.02], [3.02, 15.14, 9.75], [7.37, 2.12, 9.92], [-1.38, 6.34, 9.86], [-1.34, 10.7, 9.75], [-1.35, 15.18, 9.67], [2.96, 2.05, 9.29], [3.03, 6.33, 9.19], [3.03, 10.61, 9.63], [1.69, 0.14, 10.06], [1.96, 4.29, 9.94], [1.81, 8.36, 10.07], [1.65, 12.81, 10.25], [5.94, -0.04, 10.21], [5.99, 4.29, 10.03], [6.0, 8.42, 10.15], [-2.73, 12.98, 10.24]]}, "notes_on_the_results": {"doubts": ["For the Si vacancy, at the interface: in r²SCAN, the cell without the defect is magnetic, which may be an artefact.", "For the Si vacancy, at the interface: the final single point at its lowest form is magnetic, which lowers it by 0.44 eV in r²SCAN, and it wasn't relaxed in that state.", "For the Si vacancy, at the interface: the final single point at its highest point along [100] is magnetic, which lowers it by 0.54 eV in r²SCAN, and it wasn't relaxed in that state.", "For the Si vacancy, at the interface: the final single point at its highest point along [010] is magnetic, which lowers it by 0.54 eV in r²SCAN, and it wasn't relaxed in that state.", "For the Si vacancy, in the perfect crystal: the final single point at its lowest form is magnetic, which lowers it by 0.19 eV in r²SCAN, and it wasn't relaxed in that state.", "For the Si vacancy, in the perfect crystal: the final single point at its highest point in any direction is magnetic, which lowers it by 0.16 eV in r²SCAN, and it wasn't relaxed in that state.", "r²SCAN gives CoSi moments here that are probably that functional's error, and which have moved its values at such interfaces by up to about 30%. So the other methods are the better guide."]}, "run_times": ["search for forms and paths on the learned potential PET-MAD (306 atoms): 23,313 s on 16 vCPUs (AMD EPYC).", "r²SCAN relaxations of forms, paths and saddles in the DFT code, 16 runs (306 atoms): 960 to 7,895 s each on 16 vCPUs (AMD EPYC, AMD EPYC 9755, Intel Xeon, Intel Xeon 6975P-C).", "r²SCAN relaxations of forms, paths and saddles in the DFT code, in which at least one calculation stopped for want of memory, 12 runs: 1,061 to 5,767 s each on 16 vCPUs (AMD EPYC, AMD EPYC 9755, Intel Xeon, Intel Xeon 6975P-C, Intel Xeon Platinum 8488C).", "r²SCAN relaxations of forms, paths and saddles in the DFT code, 12 runs (306 atoms): 543 to 2,772 s each on 32 vCPUs (AMD EPYC, Intel Xeon, Intel Xeon 6975P-C).", "search for forms and paths on the learned potential PET-MAD, 7 runs (127 to 306 atoms): 2 to 2,018 s each on 8 vCPUs (AMD EPYC, Intel Xeon).", "r²SCAN single point, with a search for lower electronic states, in the DFT code, 16 runs (306 atoms): 592 to 1,120 s each on one H100.", "r²SCAN single point, with a search for lower electronic states, in the DFT code, in which at least one calculation stopped for want of memory (306 atoms): 10,430 s on 32 vCPUs (AMD EPYC).", "PBEsol stresses of the perfect crystal, for its lattice, in the DFT code (8 atoms): 11 s on 16 vCPUs (AMD EPYC).", "PBEsol single point, with a search for lower electronic states, in the DFT code, 2 runs (306 atoms): 61 to 64 s each on one H100.", "RPBE stresses of the perfect crystal, for its lattice, in the DFT code (8 atoms): 11 s on 16 vCPUs (AMD EPYC).", "RPBE single point, with a search for lower electronic states, in the DFT code, 2 runs (306 atoms): 74 to 91 s each on one H100.", "r²SCAN single point, with a search for lower electronic states, in the DFT code, 10 runs (127 to 307 atoms): 32 to 863 s each on one H200.", "PBEsol single point, with a search for lower electronic states, in the DFT code, 4 runs (127 to 307 atoms): 23 to 51 s each on one H200.", "RPBE single point, with a search for lower electronic states, in the DFT code, 4 runs (127 to 307 atoms): 22 to 73 s each on one H200.", "r²SCAN relaxations of forms, paths and saddles in the DFT code, 6 runs (127 atoms): 252 to 568 s each on 8 vCPUs (AMD EPYC)."]}